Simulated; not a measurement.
{"property": "segregation of a dopant, solute or vacancy to a planar fault", "host": "Os", "host_structure": "hcp", "fault": "I2 stacking fault on (0 0 0 1)", "guest": "interstitial N", "series": ["Interstitials at the I2 stacking fault on (0 0 0 1) in hcp Os"], "definition": "A segregation energy is that of the cell with the guest at a site, less that with it at the reference, 12.6 Å from the fault's middle. A negative one means that the fault binds the guest.", "method": "r²SCAN, with plane waves and PAW, in a fixed periodic cell of 144 sites, in which the faults lie 26 Å apart and the guest 9.5 Å from its images. The learned potential PET-MAD, which knows no charge, relaxed 13 starts, in the empty spheres near the fault and far from it. r²SCAN relaxed every atom from 6 starts, among them the potential's lowest forms, keeping each start's symmetry. The plane waves faded out smoothly about a cutoff of 540 eV, with Gaussian smearing of 0.2 eV, and energies are taken to zero width. It was relaxed on 4×4×1 k-points, and its energy is on 7×7×2. The DFT code's search for lower electronic states ran on each final structure, on the coarser mesh, and included magnetic ones. PBEsol and RPBE repeated the main sites as single points on r²SCAN's structures, at 480 and 480 eV. The structures were scaled by 0.997 for PBEsol and 1.010 for RPBE, which brings the pure host to that functional's own volume. There is no spin–orbit coupling, and no vibration or temperature. Neighbours are listed out to 3.26 Å, or to 1.22 times the nearest one's distance if that is more.", "known_errors": "These segregation energies haven't been checked against measurements. Wider or longer cells, or denser k-meshes, moved the energies of ten substitutional solutes in nonmagnetic elemental metals by 0.005 eV (5%) on average, and at most by 0.02. Larger cells weren't tried in compounds. A search with three times the starts and no symmetry changed one of 13 cases drawn at random, none of them an interstitial, by over 0.01 eV. That was Ni in TiN, by 0.06, which can leave its site in several directions. A metal's expansion is an estimate, corrected by the finer mesh's stress and a guessed stiffness, and can differ by 0.05 Å from its relaxed structure's.", "segregation_energy_on_the_lowest_site_found_in_the_fault's_own_layers_eV": {"r2SCAN": -1.418, "PBEsol": -1.512, "RPBE": -1.266}, "agreement": "The methods agree on the sign. They span 0.246, or 18% of their mean size.", "sites": [{"height_ang": 0.0, "segregation_energy_eV": {"r2SCAN": -1.418, "PBEsol": -1.512, "RPBE": -1.266}, "r2SCAN": {"neighbours_ang": "6 Os at 2.061", "bader_charge_e": -1.24, "segregation_on_the_coarser_mesh_eV": -1.481}}, {"height_ang": -0.56, "segregation_energy_eV": {"r2SCAN": -1.091}, "r2SCAN": {"neighbours_ang": "4 Os at 1.912, 3 Os at 3.167, 3 Os at 3.214, 2 Os at 3.233, 2 Os at 3.238, 2 Os at 3.243", "bader_charge_e": -1.14, "segregation_on_the_coarser_mesh_eV": -1.161}}, {"height_ang": 1.58, "segregation_energy_eV": {"r2SCAN": -0.77}, "r2SCAN": {"neighbours_ang": "3 Os at 1.910, 1 Os at 1.919, 3 Os at 3.159, 2 Os at 3.198, 1 Os at 3.207, 6 Os at 3.236", "bader_charge_e": -1.13, "segregation_on_the_coarser_mesh_eV": -0.838}}, {"height_ang": -3.95, "segregation_energy_eV": {"r2SCAN": -0.057}, "r2SCAN": {"neighbours_ang": "1 Os at 1.860, 3 Os at 1.899, 1 Os at 2.898, 6 Os at 3.125, 3 Os at 3.230", "bader_charge_e": -1.12, "segregation_on_the_coarser_mesh_eV": -0.072}}, {"height_ang": 12.57, "role": "the reference", "stands_at_eV": 0.0, "r2SCAN": {"neighbours_ang": "1 Os at 1.861, 3 Os at 1.899, 1 Os at 2.870, 6 Os at 3.141, 3 Os at 3.234", "bader_charge_e": -1.12}}, {"height_ang": -12.99, "segregation_energy_eV": {"r2SCAN": 0.592}, "r2SCAN": {"neighbours_ang": "6 Os at 2.041", "bader_charge_e": -1.27, "segregation_on_the_coarser_mesh_eV": 0.598}}], "relaxation_volume_at_the_reference_from_the_cell's_pressure_r2SCAN_ang3": 10.2, "clean_fault_r2SCAN": {"energy_mJ_per_m2": 810, "expansion_along_the_normal_ang": 0.08, "volume_for_each_site_ang3": 14.06}, "perfect_crystal_r2SCAN": {"space_group": "P6_3/mmc (194)", "unstrained_cell_to_which_the_indices_refer": {"a_ang": 2.738, "b_ang": 2.738, "c_ang": 4.318, "alpha": 90.0, "beta": 90.0, "gamma": 120.0}, "bulk_modulus_at_fixed_shape_and_sites_GPa": 427}, "structures_r2SCAN": {"about": "The atoms are those nearest the guest, in Å from it, with z along the fault's normal.", "cell_ang": [[8.214, -4.743, 0.0], [0.0, 9.485, 0.0], [-1.369, -0.79, 25.987]], "at_a_height_of_0.0_ang": ["N 0.000 0.000 0.000", "Os 1.460 0.843 -1.182", "Os -1.460 -0.843 1.182", "Os -0.004 -1.692 -1.179", "Os 1.467 -0.842 1.179", "Os -1.467 0.842 -1.179", "Os 0.004 1.692 1.179", "Os 0.002 0.001 -3.323", "Os -0.002 -0.001 3.323", "Os 0.003 -3.196 1.146", "Os 2.766 -1.600 -1.146", "Os -2.766 1.600 1.146", "Os -0.003 3.196 -1.146", "Os 2.775 1.602 1.146", "Os -2.775 -1.602 -1.146", "Os 1.373 -2.371 -3.297", "Os 1.367 -2.375 3.297", "Os -1.367 2.375 -3.297", "Os -1.373 2.371 3.297", "Os 1.372 2.372 3.298", "Os 2.740 0.002 3.298", "Os -1.372 -2.372 -3.298", "Os -2.740 -0.002 -3.298", "Os 1.370 2.376 -3.299", "Os 2.743 -0.002 -3.299", "Os -1.370 -2.376 3.299", "Os -2.743 0.002 3.299", "Os 2.730 3.138 -1.127", "Os -4.083 -0.795 1.127", "Os 4.083 0.795 -1.127"], "at_the_reference": ["N 0.000 0.000 0.000", "Os -0.001 -0.001 1.861", "Os -1.499 0.863 -0.785", "Os -0.002 -1.730 -0.785", "Os 1.498 0.865 -0.784", "Os -0.001 0.000 -2.870", "Os 1.366 -2.375 1.534", "Os 2.740 0.004 1.534", "Os -1.374 2.370 1.534", "Os 1.374 2.371 1.534", "Os -2.742 0.004 1.534", "Os -1.368 -2.377 1.534", "Os 2.741 -1.584 -0.657", "Os -0.001 3.166 -0.657", "Os -2.744 -1.584 -0.658", "Os 1.394 -2.384 -2.845", "Os -1.367 2.399 -2.845", "Os 1.368 2.400 -2.846", "Os 2.762 -0.016 -2.846", "Os -1.395 -2.385 -2.846", "Os -2.762 -0.015 -2.846", "Os 1.418 0.818 3.750", "Os -1.420 0.818 3.751", "Os -0.002 -1.639 3.751", "Os 4.108 0.795 -0.656", "Os -2.743 3.161 -0.656", "Os 1.366 -3.956 -0.656", "Os 2.743 3.160 -0.656", "Os 2.744 -1.586 3.684", "Os -0.002 3.169 3.684"]}, "run_times": ["r²SCAN relaxation of the perfect crystal, in the DFT code (2 atoms): 24 s on 8 vCPUs (AMD EPYC).", "r²SCAN relaxation of a fault, with single points of it and of the perfect crystal, in the DFT code (12 atoms): 602 s on 16 vCPUs (AMD EPYC 9755).", "a search of a guest's sites and forms on the learned potential PET-MAD (144 atoms): 53 s on 16 vCPUs (AMD EPYC).", "r²SCAN runs of the wide cell without a guest, in the DFT code, 2 runs (144 atoms): 218 to 1,464 s each on 16 vCPUs (AMD EPYC 9755).", "r²SCAN relaxation and single point of a guest at one site, in the DFT code, 6 runs (145 atoms): 3,904 to 12,657 s each on 16 vCPUs (AMD EPYC, AMD EPYC 9755, Intel Xeon).", "PBEsol search for the perfect crystal's volume, in the DFT code (2 atoms): 12 s on 8 vCPUs (AMD EPYC).", "PBEsol single points on r²SCAN's structures, in the DFT code, 2 runs (145 atoms): 2,221 to 2,347 s each on 16 vCPUs (Intel Xeon).", "RPBE search for the perfect crystal's volume, in the DFT code (2 atoms): 15 s on 8 vCPUs (AMD EPYC).", "RPBE single points on r²SCAN's structures, in the DFT code, 2 runs (145 atoms): 1,957 to 5,678 s each on 16 vCPUs (Intel Xeon)."]}